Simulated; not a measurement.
{"material": "Fm-3m YP(100) on Pnma PbBi₂S₄(001)", "family": "metals on semiconductors and insulators", "design": {"substrate": "PbBi2S4", "film": "YP", "fit": 1}, "method": "One abrupt interface between two stoichiometric slabs in vacuum, at 0 K, with the film strained to the substrate. Indices are on the axes of each space group's standard setting. Each crystal was relaxed beforehand in r²SCAN+rVV10 in VASP. The learned potential PET-MAD ranked its faces and endings, and with D3 chose the arrangement, and but for magnetic metals and some other magnets set the film's thinning and inner displacements and each slab's far face, which DFT holds as they are. r²SCAN+rVV10 in our DFT code (PAW, 480 eV, dipole correction) relaxed up to 6 Å on each side of the interface, and the same atoms of each slab alone, for up to three pairs of endings. The values are those of the pair with the highest work of separation less the cost of its two cuts, which is the potential's less what the bare slabs gain in DFT. Band edges are those of the unstrained bulk crystals in HSE06, plus any spin–orbit shift, lined up by the atoms' potentials in each slab's middle, and followed to the interface along any field there. The spin–orbit shifts of PbBi₂S₄ are HSE06's own, on that build. They're how far the whole zone's edges move, against the mean potential, when the coupling is turned on.", "check_against_measurements": {"summary": "The barriers were compared with published measurements on 249 pairs, whatever face was measured and with a pair's two barriers related by its measured gap, and were 0.45 eV off for electrons and 0.53 for holes (root mean square), with the largest misses on wide gaps. Their differences between two substrates under one metal beat predicting none, though for electrons only narrowly without the gaps of over 5 eV, but those between two metals on one substrate didn't: they were 0.44 eV off against 0.38, though 70% of those measured at 0.2 eV or more had the right sign. The works were compared with those of 62 pairs, mostly from liquid drops on ceramics or glass and then raised by 28% (the median by which the solid metals' calculated surface energies exceed their liquids' measured surface tensions), and were 0.76 J/m² too high on average, most of all on nitrides, SiC and diamond, and their differences were worse than predicting none (1.04 against 0.54 J/m²). The dipole is unchecked. Where two metals' barriers were calculated to differ by 0.65 eV or more, the measured difference was typically a third of that, so a ranking of metals is the calculation's, and may not hold in real contacts. The 25 electron barriers that were calculated at 0.6 eV or less, with 1.5 eV or more for holes, were 0.5 eV too low on average. About a fifth of the library was added after this comparison: most of its magnets, ordered alloys and semimetals, every crystal of over 24 atoms, and those with Pr, Nd or a noble gas. Eleven electron barriers with those metals, seven of them Cr's, were then 0.77 eV off, or 0.43 without Cr on BN, which was 2.2 eV too low. Three more were stopped unfinished.", "properties": {"electron barrier": {"bar": "missed, with an error in a change of substrate of 0.63 eV, against a bar of 0.40 and 1.31 for predicting no change", "least_change_taken_as_resolved": "0.65 eV"}, "hole barrier": {"bar": "missed, with an error in a change of substrate of 0.80 eV, against a bar of 0.40 and 1.71 for predicting no change", "least_change_taken_as_resolved": "0.8 eV"}}, "failed": {"a barrier's change between two metals on one substrate": "an error of 0.44 eV, against a bar of 0.40 and 0.38 for predicting no change", "work of separation": "an error in a change of 1.04 J/m², against a bar of 0.45 and 0.54 for predicting no change"}}, "known_limit": "Against measurements of liquid metals on crystals with a gap, this method's works of separation did worse than predicting no change. They are those of ideal, clean faces, and can be many times the measured ones, above all on diamond, SiC and nitrides.", "warnings": ["Only those faces of PbBi₂S₄ that have small cells were tried, so it may have one of lower energy.", "Nothing tests how far the two crystals would react in time, or whether this interface could be grown. Other faces, endings or oxygen contents can give very different values."], "caution": "Some of these results are doubtful; see the notes after them.", "substrate": {"formula": "PbBi2S4", "space_group": "Pnma", "lattice_lengths_A": [11.753, 4.082, 14.526], "face": "(001)", "cells_in_the_ending": 1, "outer_planes_before_relaxing": "S₂, Pb at 0.9 Å, Bi₂S at 1.7 Å, S at 2.9 Å", "on_the_relaxed_bare_face": "each element's outermost atom lies at a depth of 0.0 Å for S, 1.2 Å for Pb and 1.4 Å for Bi", "hse06_gap_eV": 1.12, "r2scan_rvv10_gap_without_spin_orbit_coupling_eV": 1.34, "spin_orbit_coupling_included": true, "bare_ionisation_energy_eV": 6.29, "bare_electron_affinity_eV": 5.16}, "film": {"formula": "YP", "space_group": "Fm-3m", "lattice_lengths_A": [5.67, 5.67, 5.67], "face": "(100)", "cells_in_the_ending": 1, "outer_planes_before_relaxing": "YP, YP at 2.8 Å", "on_the_relaxed_bare_face": "each element's outermost atom lies at a depth of 0.0 Å for P and 0.1 Å for Y", "note": "The lattice lengths are the unstrained crystal's, and the bare levels the strained film's.", "bare_work_function_eV": 4.01}, "fit": "3 cells of YP(100) on 1 of PbBi₂S₄(001), with [011] along [010], in 48.0 Å² and 86 atoms; the film is strained by +1.8% and −2.3% in the plane and +0.3% along its normal", "values": {"electron_barrier_eV": null, "hole_barrier_eV": null, "work_of_separation_J_per_m2": 0.94, "shortest_distance_across_A": 2.75, "interface_dipole_eV": null}, "standard_errors": {"electron_barrier_eV": null, "hole_barrier_eV": null, "interface_dipole_eV": null}, "definitions": {"electron_barrier_eV": "The substrate's conduction edge less the Fermi level.", "hole_barrier_eV": "The Fermi level less the substrate's valence edge.", "work_of_separation_J_per_m2": "The energy to part the interface into two relaxed slabs, with the film still strained.", "shortest_distance_across_A": "The shortest distance between an atom of the substrate and one of the film.", "interface_dipole_eV": "How far joining raises the film's levels against the substrate's, from where a common vacuum level puts them.", "standard_errors": "Rough allowances for tied endings, a field in a slab, charge in r²SCAN's bands or a semimetal's gap on the k-mesh. They aren't statistical, and leave out the method's own error."}, "search": ["the learned potential PET-MAD, with D3's dispersion, relaxed 32 placings, and has a work of separation of 0.99 J/m² for this one", "PbBi₂S₄ ends, before relaxing and in one cell of its face, in S₂, Pb at 0.9 Å, Bi₂S at 1.7 Å, S at 2.9 Å", "YP ends, before relaxing and in one cell of its face, in YP, YP at 2.8 Å"], "other_endings": [], "bonding": "shortest distance across 2.75 Å (P–Bi, the film's atom first); contacts within 1.17 times their covalent radii and 0.7 Å of both atoms' shortest: P–Bi 2.1 per nm² at 2.75 Å, Y–S 6.3 per nm² at 2.76–2.89 Å", "structure": {"cell_A": [[4.082, 0.0, 0.0], [0.0, 11.753, 0.0], [0.0, 0.0, 56.0]], "symbols": "S S Pb Bi Bi S S S S Bi Bi Pb S S S S Pb Bi Bi S S S S Bi Bi Pb S S S S Pb Bi Bi S S S S Bi Bi Pb S S S S Pb Bi Bi S S S S Bi Bi Pb S S Y P Y P Y P Y P Y P Y P Y P Y P Y P Y P Y P Y P Y P Y P Y P", "substrate_atoms": 56, "positions_from_the_learned_potential_A": [[1.02, 11.45, 7.05], [3.06, 3.12, 7.3], [1.02, 8.9, 8.25], [3.06, 0.8, 8.45], [1.03, 4.33, 8.81], [3.06, 6.43, 8.76], [3.06, 9.72, 10.01], [1.02, 1.96, 10.38], [1.02, 5.21, 11.52], [3.06, 6.98, 11.42], [1.02, 10.94, 11.84], [3.06, 2.91, 12.38], [1.02, 8.67, 13.08], [3.06, 0.21, 13.27], [3.06, 6.08, 14.34], [1.02, 2.8, 14.53], [3.06, 8.79, 15.22], [1.02, 5.08, 15.85], [3.06, 1.2, 16.02], [1.02, 11.13, 16.11], [1.02, 7.81, 17.26], [3.06, 3.94, 17.61], [3.06, 0.63, 18.76], [1.02, 10.55, 18.85], [3.06, 6.67, 19.01], [1.02, 2.96, 19.65], [3.06, 8.95, 20.34], [1.02, 5.67, 20.53], [1.02, 11.55, 21.6], [3.06, 3.08, 21.79], [1.02, 8.84, 22.48], [3.06, 0.79, 23.12], [1.02, 4.68, 23.28], [3.06, 6.5, 23.37], [3.06, 9.82, 24.52], [1.02, 1.93, 24.88], [1.02, 5.25, 26.03], [3.06, 7.08, 26.11], [1.02, 10.96, 26.28], [3.06, 2.91, 26.91], [1.02, 8.67, 27.6], [3.06, 0.21, 27.8], [3.06, 6.08, 28.86], [1.02, 2.8, 29.05], [3.06, 8.79, 29.75], [1.04, 5.07, 30.35], [3.03, 1.25, 30.55], [0.98, 11.62, 31.63], [1.21, 7.73, 31.72], [2.99, 3.74, 32.06], [2.82, 1.0, 34.85], [0.76, 10.84, 34.76], [3.03, 6.73, 33.43], [0.93, 2.96, 34.0], [2.8, 8.89, 34.89], [1.32, 5.49, 34.98], [2.63, 9.01, 48.83], [0.59, 7.05, 48.95], [0.59, 7.05, 46.11], [2.63, 9.0, 46.08], [2.63, 9.0, 43.26], [0.59, 7.04, 43.26], [0.58, 7.04, 40.46], [2.63, 9.02, 40.47], [2.63, 8.91, 37.65], [0.56, 7.07, 37.76], [2.63, 5.09, 48.83], [0.59, 3.13, 48.95], [0.59, 3.13, 46.11], [2.63, 5.09, 46.08], [2.63, 5.08, 43.26], [0.59, 3.13, 43.26], [0.59, 3.13, 40.38], [2.62, 5.07, 40.42], [2.59, 5.13, 37.53], [0.58, 3.14, 37.56], [2.63, 1.17, 48.83], [0.59, 10.97, 48.95], [0.59, 10.96, 46.11], [2.63, 1.17, 46.08], [2.63, 1.17, 43.26], [0.59, 10.96, 43.26], [0.6, 10.96, 40.41], [2.63, 1.16, 40.42], [2.64, 1.23, 37.56], [0.61, 10.94, 37.51]], "relaxed_positions_A": [[1.02, 11.45, 7.05], [3.06, 3.12, 7.3], [1.02, 8.9, 8.25], [3.06, 0.8, 8.45], [1.03, 4.33, 8.81], [3.06, 6.43, 8.76], [3.06, 9.72, 10.01], [1.02, 1.96, 10.38], [1.02, 5.21, 11.52], [3.06, 6.98, 11.42], [1.02, 10.94, 11.84], [3.06, 2.91, 12.38], [1.02, 8.67, 13.08], [3.06, 0.21, 13.27], [3.06, 6.08, 14.34], [1.02, 2.8, 14.53], [3.06, 8.79, 15.22], [1.02, 5.08, 15.85], [3.06, 1.2, 16.02], [1.02, 11.13, 16.11], [1.02, 7.81, 17.26], [3.06, 3.94, 17.61], [3.06, 0.63, 18.76], [1.02, 10.55, 18.85], [3.06, 6.67, 19.01], [1.02, 2.96, 19.65], [3.06, 8.95, 20.34], [1.02, 5.67, 20.53], [1.02, 11.55, 21.6], [3.06, 3.08, 21.79], [1.02, 8.84, 22.48], [3.06, 0.79, 23.12], [1.02, 4.68, 23.28], [3.06, 6.5, 23.37], [3.06, 9.82, 24.52], [1.02, 1.93, 24.88], [1.02, 5.25, 26.03], [3.06, 7.08, 26.11], [1.02, 10.96, 26.28], [3.06, 2.91, 26.91], [1.02, 8.67, 27.6], [3.06, 0.21, 27.8], [3.06, 6.08, 28.86], [1.02, 2.8, 29.05], [3.06, 8.79, 29.75], [1.03, 5.06, 30.38], [3.02, 1.29, 30.59], [0.97, 11.58, 31.56], [1.23, 7.75, 31.66], [3.0, 3.77, 32.08], [2.75, 0.98, 34.74], [0.7, 10.83, 34.68], [3.07, 6.76, 33.38], [0.81, 3.02, 34.25], [2.75, 8.94, 34.83], [1.35, 5.62, 34.92], [2.59, 9.02, 48.79], [0.55, 7.06, 48.91], [0.55, 7.06, 46.06], [2.59, 9.02, 46.03], [2.59, 9.02, 43.21], [0.55, 7.06, 43.21], [0.55, 7.05, 40.41], [2.59, 9.05, 40.41], [2.6, 8.94, 37.6], [0.51, 7.1, 37.68], [2.59, 5.11, 48.79], [0.55, 3.15, 48.91], [0.55, 3.15, 46.06], [2.59, 5.1, 46.03], [2.59, 5.1, 43.21], [0.55, 3.14, 43.21], [0.55, 3.15, 40.34], [2.59, 5.08, 40.37], [2.55, 5.17, 37.51], [0.54, 3.17, 37.4], [2.59, 1.19, 48.79], [0.55, 10.98, 48.91], [0.55, 10.98, 46.06], [2.59, 1.19, 46.03], [2.59, 1.18, 43.21], [0.55, 10.98, 43.21], [0.56, 10.98, 40.38], [2.6, 1.18, 40.33], [2.61, 1.23, 37.48], [0.58, 10.96, 37.42]], "largest_force_eV_per_A": 0.038}, "notes_on_the_results": {"warnings": ["YP has few states at its Fermi level, which its faces, strain or doping can therefore move, and it's calculated without spin–orbit coupling. On this k-mesh its slab shows a gap of 0.14 eV, within which that level is unsure, and the standard errors allow half of it.", "The joined cell has rearranged, moving an atom of S in PbBi₂S₄ by 1.5 Å, and another search could end elsewhere.", "The comparison with measurements had no search of the whole zone, and took every spin–orbit shift from r²SCAN, so it doesn't test how the edges of PbBi₂S₄ are found here."], "why_null": "Values of electron_barrier_eV, hole_barrier_eV and interface_dipole_eV that aren't known to be sound are left out."}, "run_times": ["structure search with the learned potential PET-MAD and D3 (86 atoms): 145 s on 16 vCPUs (AMD EPYC).", "r²SCAN+rVV10 potentials and edges of a bulk crystal in our DFT code (28 atoms): 18 s on 16 vCPUs (Intel Xeon).", "HSE06 band edges of a bulk crystal in our DFT code (28 atoms): 17 s on 60 vCPUs (AMD EPYC).", "r²SCAN+rVV10 relaxation of a slab in our DFT code, 3 runs (30 to 86 atoms): 23 to 264 s each on 16 vCPUs (Intel Xeon).", "r²SCAN+rVV10 single point of a slab in our DFT code, 2 runs (56 to 86 atoms): 101 to 407 s each on 60 vCPUs (Intel Xeon).", "r²SCAN+rVV10 single point of a slab in our DFT code (30 atoms): 62 s on 16 vCPUs (Intel Xeon).", "HSE06 band edges of PbBi₂S₄, at listed points and over the zone, in our DFT code (28 atoms): 31 s on 16 vCPUs (AMD EPYC).", "HSE06 band edges of PbBi₂S₄ over the zone, without and with spin–orbit coupling, each started from r²SCAN, in our DFT code (28 atoms): 359 s on 16 vCPUs (Intel Xeon)."]}